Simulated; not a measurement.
{"formula": "Cs3AgF7", "space_group": "P4/mbm", "property": "band gap", "method": {"name": "HSE06, without phonons or spin–orbit coupling", "program": "dft", "known_error": "We have no test on such magnets, and in our tests on 44 magnetic insulators of 3d metals HSE06 missed the measured gap by 0.7 eV on average."}, "notes": ["The remaining notes are on the crystal's structure and ground state.", "Without a U, r²SCAN can turn an insulating oxide or halide with moments into a metal.", "r²SCAN can give a metal moments that are too large, or that the real one lacks, and can choose the wrong order."], "caution": "The crystal's structure or ground state is in some doubt; see the notes after the results.", "values": {"band_gap_eV": 1.09, "gap_type": "direct", "valence_top_at": "Z", "conduction_bottom_at": "Z", "least_direct_gap_eV": 1.09, "sizes_of_the_largest_moments_within_atomic_spheres_μB": {"Ag": 0.38, "F": 0.16}}, "structure": {"cell": {"a": 8.369, "c": 6.459}, "sites": [["Cs", "2a", 0, 0, 0], ["Cs", "4h", 0.1852, 0.6852, 0.5], ["Ag", "2d", 0, 0.5, 0], ["F", "2b", 0, 0, 0.5], ["F", "4g", 0.1607, 0.6607, 0], ["F", "8k", 0.3805, 0.8805, 0.2239]], "relaxed_in": "r²SCAN", "starting_structure": "a guess, made by putting other elements into another crystal's structure, and relaxing or resizing it with learned potentials"}, "ground_state": {"method": "r²SCAN", "program": "dft", "energy_above_hull_meV_per_atom": 0, "band_gap_eV": 0.0, "magnetic_order": "ferromagnetic", "kind_of_order_is_decided_in_this_method": false}, "notes_on_the_results": {"notes": ["Both edges belong to the majority spin.", "The valence bands are as high at Γ, to within 0.01 eV.", "The structure was relaxed as a metal's, since r²SCAN leaves it no gap.", "The remaining notes are on the crystal's structure and ground state.", "The magnetic order is undecided, since the lowest states are too close to rank with confidence."]}, "run_times": {"this_property": ["HSE06 single point with band energies, 2 runs (22 atoms, 54 k-points, spin-polarised): 68 s (bands at 3 k-points) and 76 s (bands at 4 k-points) on 16 vCPUs (AMD EPYC)."]}}